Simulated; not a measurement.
{"formula": "Ba2Fe3B5", "space_group": "C2", "property": "plasma frequency and Fermi velocity", "method": {"name": "r²SCAN", "program": "The DFT code and BoltzTraP2 26.3.1", "known_error": "In our tests on 28 metals, its plasma frequencies missed the measured ones by 13% in the median and were mostly too high, most of all in the magnets Fe and FeSn, at 1.7 and 2.6 times the measured."}, "notes": ["BoltzTraP2 interpolated the bands from 1022 irreducible k-points. The sums over the Fermi surface are at 300 K, without spin–orbit coupling, averaged over magnetic domains. The plasma frequency is Drude's, unscreened. All electrons are taken to have one mean free path λ, which isn't calculated. Correlations that make electrons heavier are left out.", "These are the figures of the magnetic order that is given, and can change much with that order.", "The remaining notes are on the crystal's structure and ground state.", "r²SCAN can give a metal moments that are too large, or that the real one lacks, and can choose the wrong order."], "caution": "The crystal's structure or ground state is in some doubt; see the notes after the results.", "values": {"plasma_frequency_eV": 1.38, "rms_fermi_velocity_1e5_m_per_s": 1.61, "resistivity_times_mean_free_path_1e-16_ohm_m2": 44.5, "lowest_plasma_frequency_eV": 1.24, "highest_plasma_frequency_eV": 1.53, "resistivity_times_mean_free_path_along_best_axis_1e-16_ohm_m2": 37.2, "resistivity_times_mean_free_path_along_worst_axis_1e-16_ohm_m2": 54.3}, "structure": {"cell": {"a": 11.148, "b": 3.96, "c": 7.723, "beta": 123.67}, "sites": [["Ba", "4c", 0.1722, 0, 0.7821], ["Fe", "2a", 0, 0.2287, 0], ["Fe", "4c", 0.1375, 0.4974, 0.4129], ["B", "2b", 0, 0.4951, 0.5], ["B", "4c", 0.0426, 0.7326, 0.1267], ["B", "4c", 0.1431, 0.0069, 0.3256]], "relaxed_in": "r²SCAN", "starting_structure": "a guess, made by putting other elements into a structure that a learned potential had relaxed, and scaling its cell"}, "ground_state": {"method": "r²SCAN", "program": "dft", "energy_above_hull_meV_per_atom": 325, "magnetic_order": "antiferromagnetic"}, "notes_on_the_results": {"notes": ["The plasma frequency is 1.53 eV at 6° from the normal to the bc plane, 1.36 at 6° from c and 1.24 along b, with a root mean square of 1.38. On their own k-mesh, these sums have 0.40 states per eV and atom at the Fermi level.", "The resistivity times λ is 37.2 × 10⁻¹⁶ Ω m² at 10° from the normal to the bc plane, 45.0 at 10° from c and 54.3 along b, with a harmonic mean of 44.5.", "The remaining notes are on the crystal's structure and ground state.", "In its magnetic order, a distortion strains the crystal by up to 0.3% and shifts atoms by up to 0.03 Å, which is averaged out in the structure that is given."]}, "run_times": {"this_property": ["r²SCAN single point with band energies, 6 runs (20 atoms, 378 k-points, spin-polarised): from 2.0 min (bands at 136 k-points) to 4.0 min (bands at 320 k-points) on 16 vCPUs (AMD EPYC), summing to 18 min.", "BoltzTraP2, band interpolation and Boltzmann transport, 3 runs (20 atoms, 12 bands): from 5 s (136 irreducible k-points) to 7 s (1,022 irreducible k-points) on 4 vCPUs (AMD EPYC), summing to 17 s.", "Together these used 4.8 vCPU-hours."]}}